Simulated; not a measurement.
{"series": "added Br (3/4 for each (1×1) cell), on bare (100) faces of the class: metallic nitride", "what_changes": "the material, and with it the slab's cell and thickness", "about": "These values are gathered from the members' own records, and the series may have further members that aren't given here. A pair of members is compared in the methods that have both. The methods disagree on it if two put it in opposite orders, each by more than any stated margin, and it's otherwise too close to tell if one is within that margin. Signs are counted likewise. A percentage is null where the mean size is within the margin. Agreement between methods doesn't show that they're right.", "quantities": [{"quantity": "the mean energy of 1/2 Br₂(g) → Br(surface), in eV", "methods_and_checks": ["r²SCAN+rVV10, on the lowest structures that a search on learned potentials and DFT's relaxations found. A mean or a change counts from the starting surface. RPBE and rev-vdW-DF2 are single points on the r²SCAN+rVV10 structures and lattice, and of those only rev-vdW-DF2 has dispersion. The cell keeps the untreated lattice, so a modified layer can be strained. Energies have no zero-point, thermal or spin–orbit terms, and none is a barrier. These values haven't been checked against measurements."], "members": [{"member": "bare HfN(100), at 7.4 per nm²", "note": "The added atoms lie on the surface, and break none of its back bonds. Its own record lists a doubt.", "r²SCAN+rVV10": -3.0, "RPBE": -2.18, "rev-vdW-DF2": -2.62}, {"member": "bare NbN(100), at 7.7 per nm²", "note": "The added atoms lie on the surface, and break none of its back bonds. Its own record lists a doubt.", "r²SCAN+rVV10": -2.06, "RPBE": -1.3, "rev-vdW-DF2": -1.85}, {"member": "bare TiN(100), at 8.4 per nm²", "note": "The added atoms lie on the surface, and break none of its back bonds.", "r²SCAN+rVV10": -1.9, "RPBE": -1.12, "rev-vdW-DF2": -1.64}, {"member": "bare VN(100), at 9.0 per nm²", "note": "Back bonds broken in the cell: 5. Added atoms that lie beneath a neighbour: 0. Atoms other than H, N, O, S and halogens that lie over 1.2 Å from the starting places that they best match: 1 V (up to 3.0 Å; 1 lifted by over 1.5 Å, and at most 3.0). Its own record lists a doubt.", "r²SCAN+rVV10": -1.48, "RPBE": -0.78, "rev-vdW-DF2": -1.13}, {"member": "bare ZrN(100), at 7.2 per nm²", "note": "The added atoms lie on the surface, and break none of its back bonds.", "r²SCAN+rVV10": -2.72, "RPBE": -1.89, "rev-vdW-DF2": -2.37}], "agreement": {"margin": 0.03, "all methods": {"on_each_member's_sign": {"agree": 5, "disagree": 0}, "on_each_pair's_order": {"agree": 10, "disagree": 0}}, "RPBE against r²SCAN+rVV10": {"on_each_member's_sign": {"agree": 5, "disagree": 0}, "on_each_pair's_order": {"agree": 10, "disagree": 0}, "mean_difference": 0.778, "mean_absolute_difference_as_percent_of_the_mean_size": 34.9, "mean_absolute_difference_in_changes_between_members_as_percent_of_their_mean_size": 8.3}, "rev-vdW-DF2 against r²SCAN+rVV10": {"on_each_member's_sign": {"agree": 5, "disagree": 0}, "on_each_pair's_order": {"agree": 10, "disagree": 0}, "mean_difference": 0.31, "mean_absolute_difference_as_percent_of_the_mean_size": 13.9, "mean_absolute_difference_in_changes_between_members_as_percent_of_their_mean_size": 11.1}}}, {"quantity": "the change of the work function, in eV", "methods_and_checks": [{"for": ["bare HfN(100), at 7.4 per nm²", "bare NbN(100), at 7.7 per nm²", "bare TiN(100), at 8.4 per nm²", "bare ZrN(100), at 7.2 per nm²"], "about": "r²SCAN+rVV10, on the lowest structures that a search on learned potentials and DFT's relaxations found. A mean or a change counts from the starting surface. RPBE and rev-vdW-DF2 are single points on the r²SCAN+rVV10 structures and lattice, and of those only rev-vdW-DF2 has dispersion. The cell keeps the untreated lattice, so a modified layer can be strained. Energies have no zero-point, thermal or spin–orbit terms, and none is a barrier. These values haven't been checked against measurements."}, {"for": ["bare VN(100), at 9.0 per nm²"], "about": "r²SCAN+rVV10, on the lowest structures that a search on learned potentials and DFT's relaxations found. A mean or a change counts from the starting surface. RPBE and rev-vdW-DF2 are single points on the r²SCAN+rVV10 structures and lattice, and of those only rev-vdW-DF2 has dispersion. The cell keeps the untreated lattice, so a modified layer can be strained. Energies have no zero-point, thermal or spin–orbit terms, and none is a barrier. These values haven't been checked against measurements. A rebuilt layer's shift of levels depends on the structure that its search ended in, which all the methods share. In 76 such layers a second search moved it by a mean 22% (0.24 eV) in r²SCAN+rVV10, and by up to 2 eV, with a change of sign. It moved 78 plain overlayers' shifts by a mean 4%, and seven of those by 0.05 to 0.5 eV."}], "members": [{"member": "bare HfN(100), at 7.4 per nm²", "note": "Its own record lists a doubt.", "r²SCAN+rVV10": 2.83, "RPBE": 2.84, "rev-vdW-DF2": 2.53}, {"member": "bare NbN(100), at 7.7 per nm²", "note": "Its own record lists a doubt.", "r²SCAN+rVV10": 2.7, "RPBE": 2.56, "rev-vdW-DF2": 2.28}, {"member": "bare TiN(100), at 8.4 per nm²", "r²SCAN+rVV10": 2.98, "RPBE": 2.85, "rev-vdW-DF2": 2.58}, {"member": "bare VN(100), at 9.0 per nm²", "note": "Its own record lists a doubt.", "r²SCAN+rVV10": 2.45, "RPBE": 2.01, "rev-vdW-DF2": 1.66}, {"member": "bare ZrN(100), at 7.2 per nm²", "r²SCAN+rVV10": 3.19, "RPBE": 3.13, "rev-vdW-DF2": 2.84}], "agreement": {"margin": 0.03, "all methods": {"on_each_member's_sign": {"agree": 5, "disagree": 0}, "on_each_pair's_order": {"agree": 9, "disagree": 0, "too_close_to_tell": 1}}, "RPBE against r²SCAN+rVV10": {"on_each_member's_sign": {"agree": 5, "disagree": 0}, "on_each_pair's_order": {"agree": 9, "disagree": 0, "too_close_to_tell": 1}, "mean_difference": -0.152, "mean_absolute_difference_as_percent_of_the_mean_size": 5.5, "mean_absolute_difference_in_changes_between_members_as_percent_of_their_mean_size": 55.7}, "rev-vdW-DF2 against r²SCAN+rVV10": {"on_each_member's_sign": {"agree": 5, "disagree": 0}, "on_each_pair's_order": {"agree": 10, "disagree": 0}, "mean_difference": -0.452, "mean_absolute_difference_as_percent_of_the_mean_size": 16.0, "mean_absolute_difference_in_changes_between_members_as_percent_of_their_mean_size": 59.7}}}]}